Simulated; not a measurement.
{"what": "One Ar atom of 50 eV hits fluorinated monoclinic HfO₂(-111), with 18.3 F per nm², along the normal, as an ion from a plasma would", "aimed_at": "point 1 of an evenly scattered sequence", "series": "Other records change one of the energy, the projectile, the angle, the aim and the surface.", "method": "Born–Oppenheimer dynamics on r²SCAN forces from plane-wave PAW DFT in VASP, at a cutoff of 400 eV, with the PAW files F_GW_new, Hf_sv_GW, O_GW_new and Ar_GW, the Γ point, Gaussian smearing of 0.08 eV and no dipole correction. Our script moved the atoms by velocity Verlet, with a varying time step. The slab was relaxed in r²SCAN, to forces of 0.04 eV/Å, and starts at rest, with no thermal or zero-point motion. The Ar arrives as a neutral atom with 50 eV far from the surface, and stands for an ion that has been neutralised on its way in. The atoms at the slab's back are on weak springs, with friction and a mass of at least 16 daltons, so that they take up the shock as a deep solid would. Atoms over 4.6 Å to the side of the first contact have a weaker friction, which takes up what would have spread sideways, unless the projectile has touched them or they're off their sites. Spin-polarised states are tried as atoms come loose. They're also tried every 70 steps while a bond is broken. If a trial's state is lower, and the atom or group that gains the moment is loose, that gets the difference back as motion, having been pulled back by too high a state. Otherwise the difference is lost. Whatever comes clear of the slab is taken out of the cell, and its energy is corrected for the rest of its way by calculating it and the slab apart. The run ends 60 fs after the last atom had 1 eV or was on its way out, or at a limit of time or steps. It goes on for up to 510 fs after the hardest collision while a halogen, or a projectile heavier than He, is driven in and most of the energy is potential, since it may then rebound. If a bond has changed, an atom other than H is over 2 Å from its place, or the slab has gained or lost an atom, it's then relaxed with its back held, which is a sudden quench.", "surface": "The slab was cut from the bulk crystal, with 3 trilayers, of which the lowest is held. Some of the top layer's O were each exchanged for two F, at places that were sought with the learned potential PET-MAD and ranked in r²SCAN+rVV10. That layer is an oxyfluoride, with about a quarter of the F below the surface. Its back has the same ending, which is held too. The cell is Hf₃₆O₄₈F₄₈, over 131 Å², and 10.8 Å thick. Here only 45 atoms count as its back, and the rest are free.", "known_errors": "This is one trajectory, and no yield or mean. The first collision changes smoothly with the aim and the energy, but what leaves and what damage stays can change wholly with a shift of a few tenths of an Å, as a real surface's vibrations would bring. The surface is undamaged, where one under a plasma is soon disordered. The electrons stay in their ground state, so an ion's neutralisation energy and any heating of the electrons are left out. Along the part of its path that lies no more than 1 Å outside the slab, Lindhard and Scharff's formula puts the projectile's loss to them at 3.1 eV (6% of its energy), which is only a rough guide for so slow an atom, and ignores the slab's gap, which should lessen it. The usual cells' sizes and frictions were tested with the learned potential NEP89 and a ZBL repulsion, on 780 impacts of Ar at 25 to 75 eV on 13 surfaces, against cells of about 800 to 1,500 atoms, which for the amorphous ones were wider but no deeper. The projectile's fate was the same in 97%, and the energy that it kept differed by a mean 0.4% of the impact's. Where either cell lost an atom off its top, both lost as many in about 70%. The counts of broken bonds differed by 28% of their mean. This sort of impact hasn't been checked against measurements.", "depths": "Depths count down from the host's top, which is the highest atom of its own elements in the slab at rest, outside any loose molecule, and are negative above that. Bonds are judged by distance.", "first_atoms_near_the_line_of_flight_in_r²SCAN": [{"atom": "F", "depth_Å": -0.96, "off_the_line_by_Å": 1.14, "bonded_to": "2 Hf", "its_shortest_bond_Å": 2.0, "Bader_charge_e": -0.71}, {"atom": "Hf", "depth_Å": 0.48, "off_the_line_by_Å": 1.3, "bonded_to": "3 O and 4 F", "its_shortest_bond_Å": 1.96, "Bader_charge_e": 2.69}, {"atom": "O", "depth_Å": 0.09, "off_the_line_by_Å": 1.92, "bonded_to": "3 Hf", "its_shortest_bond_Å": 1.96, "Bader_charge_e": -1.25}, {"atom": "F", "depth_Å": 1.08, "off_the_line_by_Å": 0.93, "bonded_to": "3 Hf", "its_shortest_bond_Å": 2.13, "Bader_charge_e": -0.78}], "outcome_in_r²SCAN": "The Ar is still trapped at the end, and once relaxed lies 1.5 Å beneath the host's top, 2.51 Å from the nearest O. Nothing leaves within 332 fs. Once relaxed, atoms of the slab that have moved by over 1 Å: 1 O (it began 1.7 Å beneath the host's top). The furthest move is 1.78 Å. Bonds between its remaining atoms that are broken: 4 Hf–O. New ones: 3 Hf–O (2.15 to 2.37 Å).", "the_trajectory_in_r²SCAN": {"fs": 332, "steps": 157, "the_projectile's_greatest_depth_Å": 1.91, "its_closest_approaches_Å": {"F": 1.58, "Hf": 1.83, "O": 1.68}, "greatest_kinetic_energy_of_one_of_the_slab's_atoms_eV": {"O": {"in_the_trajectory": 4.58, "from_a_head-on_collision_of_two_free_atoms": 40.84}, "Hf": {"in_the_trajectory": 2.76, "from_a_head-on_collision_of_two_free_atoms": 29.89}, "F": {"in_the_trajectory": 9.48, "from_a_head-on_collision_of_two_free_atoms": 43.68}}, "where_the_energy_is_at_the_end_eV": {"the_motion_of_all_that_left": 0.0, "the_motion_of_all_that_stayed": 14.27, "potential_energy": 20.44, "taken_up_by_friction": 15.99, "lost_by_the_total's_error": -0.7}, "some_steps": {"columns": ["fs", "the projectile's depth, Å", "its kinetic energy, eV", "its nearest atom, Å", "the slab's kinetic energy, eV", "the potential energy, eV"], "rows": [[0.6, -4.04, 50.02, "F 3.29", 0.0, -0.02], [4.6, -3.41, 49.95, "F 2.70", 0.0, 0.07], [8.7, -2.78, 49.01, "F 2.16", 0.01, 0.99], [12.9, -2.15, 44.03, "F 1.71", 0.52, 5.47], [17.4, -1.53, 35.27, "F 1.60", 5.47, 9.3], [22.4, -0.93, 28.74, "Hf 2.00", 9.82, 11.45], [27.4, -0.44, 19.49, "Hf 1.83", 8.73, 21.88], [28.3, -0.36, 18.19, "Hf 1.83", 9.35, 22.55], [45.5, 0.55, 4.03, "O 1.68", 19.54, 26.53], [114.2, 1.54, 0.72, "F 2.39", 18.11, 28.41], [239.1, 1.62, 0.13, "O 2.38", 13.91, 25.34], [323.1, 1.74, 0.14, "O 2.39", 14.53, 20.45]]}}, "the_hardest_collision": {"about": "The step with the greatest force on the projectile, before anything had left. Its potential energy counts from the slab at rest and the projectile far away, and is a single point in each method on r²SCAN's structures.", "fs": 27.4, "depth_Å": -0.44, "nearest_atom": "Hf", "distance_Å": 1.83, "r²SCAN_force_eV_per_Å": 28.3, "the_projectile's_kinetic_energy_eV": 19.49, "potential_energy_eV": {"r²SCAN": 21.88, "r²SCAN+rVV10": 21.61, "PBEsol": 20.7, "RPBE": 23.06}, "the_methods'_spread": "2.36 eV, which is 5% of the impact's energy", "potential_energy_in_tests_eV": {"r²SCAN with a cutoff of 600 eV": 21.79}}, "afterwards": {"about": "The slab was relaxed in r²SCAN to forces of 0.07 eV/Å, which can leave a few tenths of an eV of strain. The lasting energy is that of this slab over the untouched slab's and the free projectile's. The other methods' are single points on r²SCAN's structures.", "lasting_energy_eV (negative is downhill)": {"r²SCAN": 7.52, "r²SCAN+rVV10": 7.51, "PBEsol": 7.06, "RPBE": 6.67}, "methods_on_its_sign": "they agree", "starting_places_with_no_like_atom_within_1_Å": "1 O", "the_projectile's_place": "-0.43 1.99 -1.55", "the_furthest_moves_of_over_1_Å": ["O from 0.46 2.26 -1.71 to 1.21 3.58 -2.62"]}, "starting_structure": {"about": "36 atoms at and beneath the first contact, relaxed in r²SCAN. All places are in Cartesian Å, with x and y from the aim, and z from the host's top. The line of flight crosses x = y = 0 at z = 3.78.", "cell": [[11.87, 0.0, 0.0], [-4.945, 11.033, 0.0], [0.0, 0.0, 24.8]], "r²SCAN_gap_on_these_k-points_eV": 5.22, "atoms": ["F -0.35 3.53 1.78", "F -1.01 -3.82 1.78", "F 1.84 -3.21 1.19", "F -3.76 0.47 1.19", "F 0.22 -1.12 0.96", "F 2.80 -0.61 0.89", "F -2.80 3.07 0.89", "F 1.07 1.84 0.64", "F -2.29 -2.15 0.33", "F 3.97 1.53 0.33", "Hf -0.69 3.01 0.00", "Hf -1.35 -4.34 0.00", "O -1.52 1.18 -0.09", "O 4.09 -2.50 -0.09", "Hf 1.99 -2.06 -0.30", "Hf -3.61 1.62 -0.29", "Hf -1.10 -0.69 -0.48", "F -0.04 -2.76 -0.73", "F 0.62 4.60 -0.72", "Hf 2.21 1.47 -0.98", "Hf -4.06 -2.20 -0.98", "F 0.90 -0.24 -1.08", "O -3.17 -0.35 -1.21", "O 3.09 3.33 -1.21", "O 3.35 -0.26 -1.43", "O -2.25 3.42 -1.43", "O 0.46 2.26 -1.71", "O -1.10 -1.10 -2.42", "O 1.71 -2.06 -2.73", "O 2.50 1.56 -3.08", "Hf -2.79 -0.16 -3.35", "O -1.51 1.39 -3.54", "Hf 2.99 -0.50 -3.55", "Hf 0.44 2.02 -3.77", "Hf -0.03 -2.00 -3.97", "O 0.94 -0.04 -4.25"]}, "run_times": ["r²SCAN relaxation in VASP (132 atoms): 1,731 s on 32 vCPUs (AMD EPYC).", "single points of a free atom or molecule in VASP, in several spin states (r²SCAN), 2 runs (1 atoms): 32 to 34 s each on 16 vCPUs (AMD EPYC, Intel Xeon).", "a leg of a r²SCAN trajectory in VASP, 4 runs (133 atoms): 3,468 to 7,358 s each on 32 vCPUs (AMD EPYC, Intel Xeon).", "single points in VASP (r²SCAN, r²SCAN+rVV10, PBEsol, RPBE), 3 runs (132 to 133 atoms): 343 to 621 s each on 32 vCPUs (AMD EPYC).", "single points of a free atom or molecule in VASP, in several spin states (r²SCAN, r²SCAN+rVV10, PBEsol, RPBE) (1 atoms): 54 s on 16 vCPUs (AMD EPYC).", "r²SCAN relaxation in VASP, after an impact (133 atoms): 4,223 s on 32 vCPUs (AMD EPYC).", "r²SCAN single point in VASP, with Bader's charges by critic2 (132 atoms): 262 s on 32 vCPUs (AMD EPYC).", "single point in VASP (r²SCAN), 2 runs (132 to 133 atoms): 528 to 688 s each on 32 vCPUs (AMD EPYC)."]}